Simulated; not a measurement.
{"formula": "TiMnAl6", "space_group": "P4/mmm", "property": "magnetic ground state among collinear orders", "method": {"name": "r²SCAN", "program": "dft", "known_error": "On metals of V to Ni other than oxides and halides in our tests, it told rightly whether a magnet has a net moment or is an antiferromagnet in 82 of 96, made strong magnets' net moments 14% too large on average, and gave moments to 13 of 22 that have no magnetic order. Its competing phases and elements may have used any of our builds. Put on one zero, their energies agreed within 0.13 meV per atom in nine of ten, but about one magnetic run in fifty ended in another state."}, "notes": ["The moments are spins alone, and a site's is that within a sphere whose radius is about 0.4 of its atom's shortest bond.", "A label such as Al1 counts that element's sites, in the structure's order.", "Plain r²SCAN's moments in the antiferromagnetic metals that we tested were about right where the measured ones are large, but 1 to 2 μB too high where those are about 2 μB or less. Plain r²SCAN also gives moments, small or large, to many metals that have no magnetic order."], "caution": "Some of these results are doubtful; see the notes after them.", "values": {"magnetic_order": "antiferromagnetic", "kind_of_order_is_decided_in_this_method": true, "net_moment_μB_per_formula_unit": 0.0, "site_moments_μB": {"Mn": [2.67, -2.67], "Al1": [0.09, -0.09], "Al3": [0.05, -0.05]}, "list_of_orders": [{"order": "the ground state's order (spins opposed in none of the Mn–Mn pairs at 3.81 Å and all at 8.18 Å)", "energy_meV_per_magnetic_atom": -9.5}, {"order": "spins opposed in none of the Mn–Mn pairs at 3.81 Å and half at 8.18 Å", "energy_meV_per_magnetic_atom": -1.3}, {"order": "parallel spins", "energy_meV_per_magnetic_atom": 0}, {"order": "spins opposed in half of the Mn–Mn pairs at 3.81 Å and all at 8.18 Å", "energy_meV_per_magnetic_atom": 117}, {"order": "spins opposed in all of the Mn–Mn pairs at 3.81 Å and all at 8.18 Å", "energy_meV_per_magnetic_atom": 165}]}, "structure": {"cell": {"a": 3.811, "c": 8.181}, "sites": [["Ti", "1a", 0, 0, 0], ["Mn", "1d", 0.5, 0.5, 0.5], ["Al", "1b", 0, 0, 0.5], ["Al", "1c", 0.5, 0.5, 0], ["Al", "4i", 0, 0.5, 0.2574]], "relaxed_in": "r²SCAN", "starting_structure": "a guess, made by putting other elements into another crystal's structure, and relaxing or resizing it with learned potentials"}, "ground_state": {"method": "r²SCAN", "program": "dft", "energy_above_hull_meV_per_atom": 0}, "notes_on_the_results": {"notes": ["By their coarse meshes of k-points, the list's energies can be several meV off.", "Spins are parallel out to 7.62 Å, and opposed in all of the Mn–Mn pairs at 8.18 Å and in none at 8.52 Å. The spins form alternating (001) layers, 8.2 Å apart.", "This is the lowest state found from 13 collinear starts. The list's distances and energies, per Mn, are from rougher runs with fewer k-points, on the structure relaxed from parallel spins. With the full k-points, and relaxed only where that promised a gain, this state lies 8.9 meV per Mn below parallel spins. Relaxing this order promised next to no gain, so its structure is the one to which the parallel start relaxed. The list leaves out further states, from +127 up."]}}